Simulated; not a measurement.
{"property": "local vibrational modes of a defect", "host": "Hf₀.₅Zr₀.₅O₂ in hafnia's polar orthorhombic form, with Hf and Zr in alternate (001) planes", "formula": "HfZrO4", "defect": "La on a site of Zr paired with N on a site of O", "symbol": "La_Zr–N_O", "charge": "0", "space_group_of_the_host": "Pc", "series": ["Local modes of N on a site of O paired with another defect, in Hf₀.₅Zr₀.₅O₂ in hafnia's polar orthorhombic form, with Hf and Zr in alternate (001) planes", "Local modes of La_Zr–N_O in Hf₀.₅Zr₀.₅O₂ in hafnia's polar orthorhombic form, with Hf and Zr in alternate (001) planes, by charge", "Local modes of La_Zr–N_O(0) across hosts"], "method": "Every value is calculated by DFT, and not measured, in the plane-wave PAW program VASP 6.6.1, and is in the meta-GGA r²SCAN unless it's under another method's name. The cell has 96 sites, on the lattice of r²SCAN in our DFT code, with one mean-value k-point, a cutoff of 500 eV and the PAW files Hf_sv_GW, La_GW, N_GW_new, O_GW_new and Zr_sv_GW. Each run began with a rough one in PBEsol. The form and spin that it starts from were the lowest at this charge in HSE06, in a search of many sites, shapes and spins in our DFT code, on an earlier build, in which this charge is stable for some Fermi levels. That leaves out states whose carrier spreads into the host's bands. Such a search misses a lower form in about 4% of cases. r²SCAN relaxed that start, and moved the light atom (N#1) by ±0.02 Å along three axes. The other force constants began as the perfect supercell's in r²SCAN, with guessed springs for new bonds. Those that a local mode needs were then calculated, by further moves along it, until at least 95% of it lay along calculated moves. That analysis is by our own code. To compare methods, the screened hybrid HSE06 and the GGAs PBEsol and RPBE were each set to relax the defect in that cell, and to move it there along the highest of those modes, up to three (only the highest of a degenerate set), allowing for a small change in their shape. All keep that one lattice. Each method's own would change its values. There is no dispersion term, spin–orbit coupling, temperature or zero-point expansion of the lattice.", "lab_check": "For modes of heavier atoms, r²SCAN passed a check against 45 measured lines in semiconductors, with none in an oxide. It found no mode for one. Its harmonic values of the rest were 2.0% off on average and 9% at worst, and its changes between defects in one host were 8% off, with the right sign in 269 of the 270 that were over 3%. HSE06 was about 2% off, and PBEsol and RPBE 3 to 4% too low. Over both H and heavier atoms, 45 isotope shifts were 4.6% off. Most of the measured lines were read in abstracts, reviews and tables, and no mode in a gap of the host's bands was among them.", "known_error": "In 95 defects in oxides, nitrides and other crystals with wide gaps, a cell of about twice this size changed local modes by 0.5% on average and 2.6% at most, but for one that relaxed otherwise. A 2×2×2 k-mesh changed those of about 120 defects by 0.2% on average and 3% at most. Harder PAW files at 950 eV changed 115 defects' modes by 0.5% on average and 7% at most. Moving every atom changed three defects' by at most 0.2%. A mode near a band's edge can count as local in one cell and not in another, and one can be missed if it's weakly localised, above all in a gap, or if it lies mostly on a displaced neighbour. Under 1,000 cm⁻¹ HSE06's values, which come from its forces, are now and then rough. ", "definitions": "A local mode here lies outside the perfect crystal's phonon bands (over 1% above their top, or in a gap and 2.5% clear of them), and has at least 30% of its kinetic energy on the light atoms and their neighbours. The defect's other atoms may have modes of their own, which are given apart, and only where they were calculated and lie over 2% above the bands. The point group is that of the atoms within about 3 Å of the defect, to 0.05 Å. Modes that it makes degenerate are given as one, at their mean, since the cell's shape and its k-points can split them, and can lower the point group too. Wavenumbers are harmonic unless they're called anharmonic, and are for each element's commonest isotope. Whether a mode shows in infrared absorption or Raman scattering isn't calculated. A light atom's force constants and own wavenumbers are with every other atom held, along its three principal axes, and aren't lines of a spectrum. Its quartiles are those of the wavenumbers among which its kinetic energy along that axis is shared once all atoms move. Inside the host's bands these are rough, since they rest mostly on the perfect crystal's force constants, and are no sharp lines. A small v is a vacancy.", "structure_in_r²SCAN": {"shape": "One La lies 0.30 Å from a 7-fold site of Zr, with 7 O at 2.32 to 2.93 Å and 1 N at 2.44 Å. One N lies 0.76 Å from a 3-fold site of O, with 1 O at 1.53 Å, 2 Zr at 2.12 to 2.81 Å, 1 Hf at 2.14 Å and 1 La at 2.44 Å. Those two atoms are 2.44 Å apart. Of the host's other atoms, these have drawn together: Zr–O from 3.23 to 2.71 Å.", "point_group": "C1", "atoms_Å": {"N#1": "0.000 0.000 0.000", "O#2": "0.539 -1.352 -0.478", "Zr#3": "1.929 -0.133 0.865", "Hf#4": "-0.695 -0.276 -2.004", "La#5": "-0.801 2.199 0.678", "Zr#6": "-0.980 -2.537 0.720"}, "largest_force_left_eV/Å": 0.005}, "electrons_in_r²SCAN": {"net_spin_μB": 0, "least_gap_within_one_spin_at_the_k_point_eV": 3.77, "energies_of_other_net_spins_above_it_unrelaxed_eV": {"2 μB": 3.17}}, "top_of_the_host's_phonon_bands_in_r²SCAN": "784 cm⁻¹, from the force constants of a perfect cell of 144 sites. Those lack the long-range field of the longest longitudinal optical waves, which may lie higher, or in a gap. Without that field a gap among the optical bands can also close, and a mode in it then isn't listed.", "local_modes": [{"r²SCAN_wavenumber_cm⁻¹": 799, "degeneracy": 1, "lies": "2% above the host's phonon bands, but so near them that the longest longitudinal optical waves, which the cell lacks, may reach it", "motion": "It mainly stretches O#2–N#1.", "shares_of_its_kinetic_energy": {"N#1": 0.53, "O#2": 0.41}, "moves_for_a_longest_of_1": {"N#1": "-0.24 0.86 0.46", "O#2": "0.31 -0.71 -0.26"}, "changes_of_bonds_with_those_moves": {"N#1–O#2": 1.8, "N#1–Hf#4": 0.47, "N#1–La#5": -0.99, "N#1–Zr#6": 0.57}, "isotopes_in_r²SCAN": [{"change": "¹⁵N in place of ¹⁴N at N#1", "no_value": "It then mixes with other modes, or no longer counts as local."}, {"change": "¹⁸O in place of ¹⁶O at O#2", "no_value": "It then mixes with other modes, or no longer counts as local."}], "by_method_cm⁻¹": {"r²SCAN": 799, "HSE06": 858, "PBEsol": 805, "RPBE": 772}, "methods'_range_as_%_of_their_mean": 10.7}], "light_atoms_in_r²SCAN": [{"atom": "N#1", "neighbours_Å": {"O#2": 1.532, "Zr#3": 2.118, "Hf#4": 2.139, "La#5": 2.437, "Zr#6": 2.813}, "principal_axes": [{"axis": "-0.54 -0.37 -0.75", "force_constant_eV/Å²": 23.1, "own_wavenumber_cm⁻¹": 669, "quartiles_cm⁻¹": [590, 720, 750]}, {"axis": "-0.63 0.77 0.07", "force_constant_eV/Å²": 19.9, "own_wavenumber_cm⁻¹": 621, "quartiles_cm⁻¹": [310, 720, 800]}, {"axis": "-0.56 -0.51 0.65", "force_constant_eV/Å²": 6.3, "own_wavenumber_cm⁻¹": 350, "quartiles_cm⁻¹": [220, 320, 400]}]}], "bonds_by_method_Å": {"N#1–O#2": {"r²SCAN": 1.532, "HSE06": 1.506, "PBEsol": 1.515, "RPBE": 1.542}}, "host_crystal": {"primitive_cell_Å": ["0.0000 5.0511 0.0000", "-0.0077 0.0000 5.0781", "5.2654 0.0000 -0.0080"], "supercell_matrices": {"96 sites": [[0, 0, 2], [1, 2, 0], [-2, 0, 1]]}}, "run_times": ["r²SCAN relaxation, force constants and local modes, in VASP, in the small cell (96 atoms): 3,550 s on 16 vCPUs (Intel Xeon).", "another method's or cell's relaxation and displacements, in VASP, with no result as it passed its time limit: 43,204 s on 32 vCPUs (AMD EPYC).", "HSE06 relaxation and displacements, in VASP, in the small cell (96 atoms): 8,461 s on 60 vCPUs (Intel Xeon).", "PBEsol relaxation and displacements, in VASP, in the small cell (96 atoms): 1,309 s on 16 vCPUs (Intel Xeon).", "RPBE relaxation and displacements, in VASP, in the small cell (96 atoms): 944 s on 16 vCPUs (AMD EPYC).", "r²SCAN single point at another spin, in VASP, in the small cell (96 atoms): 346 s on 16 vCPUs (Intel Xeon)."]}